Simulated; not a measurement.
{"material": "Fm-3m ThSe(100) on P4₂/mnm SnO₂(100)", "family": "metals on semiconductors and insulators", "design": {"substrate": "SnO2", "film": "ThSe", "fit": 1}, "method": "One abrupt interface between two stoichiometric slabs in vacuum, at 0 K, with the film strained to the substrate. Indices are on the axes of each space group's standard setting. Each crystal was relaxed beforehand in r²SCAN+rVV10 in VASP. The learned potential PET-MAD ranked its faces and endings, and with D3 chose the arrangement, and but for magnetic metals and some other magnets set the film's thinning and inner displacements and each slab's far face, which DFT holds as they are. r²SCAN+rVV10 in our DFT code (PAW, 480 eV, dipole correction) relaxed up to 6 Å on each side of the interface, and the same atoms of each slab alone, for up to three pairs of endings. The values are those of the pair with the highest work of separation less the cost of its two cuts, which is the potential's less what the bare slabs gain in DFT. Band edges are those of the unstrained bulk crystals in HSE06, plus any spin–orbit shift from r²SCAN in VASP, lined up by the atoms' potentials in each slab's middle, and followed to the interface along any field there.", "check_against_measurements": {"summary": "The barriers were compared with published measurements on 249 pairs, whatever face was measured and with a pair's two barriers related by its measured gap, and were 0.45 eV off for electrons and 0.53 for holes (root mean square), with the largest misses on wide gaps. Their differences between two substrates under one metal beat predicting none, though for electrons only narrowly without the gaps of over 5 eV, but those between two metals on one substrate didn't: they were 0.44 eV off against 0.38, though 70% of those measured at 0.2 eV or more had the right sign. The works were compared with those of 62 pairs, mostly from liquid drops on ceramics or glass and then raised by 28% (the median by which the solid metals' calculated surface energies exceed their liquids' measured surface tensions), and were 0.76 J/m² too high on average, most of all on nitrides, SiC and diamond, and their differences were worse than predicting none (1.04 against 0.54 J/m²). The dipole is unchecked. Where two metals' barriers were calculated to differ by 0.65 eV or more, the measured difference was typically a third of that, so a ranking of metals is the calculation's, and may not hold in real contacts. The 25 electron barriers that were calculated at 0.6 eV or less, with 1.5 eV or more for holes, were 0.5 eV too low on average. About a fifth of the library was added after this comparison: most of its magnets, ordered alloys and semimetals, every crystal of over 24 atoms, and those with Pr, Nd or a noble gas. Eleven electron barriers with those metals, seven of them Cr's, were then 0.77 eV off, or 0.43 without Cr on BN, which was 2.2 eV too low. Three more were stopped unfinished.", "properties": {"electron barrier": {"bar": "missed, with an error in a change of substrate of 0.63 eV, against a bar of 0.40 and 1.31 for predicting no change", "least_change_taken_as_resolved": "0.65 eV"}, "hole barrier": {"bar": "missed, with an error in a change of substrate of 0.80 eV, against a bar of 0.40 and 1.71 for predicting no change", "least_change_taken_as_resolved": "0.8 eV"}}, "failed": {"a barrier's change between two metals on one substrate": "an error of 0.44 eV, against a bar of 0.40 and 0.38 for predicting no change", "work of separation": "an error in a change of 1.04 J/m², against a bar of 0.45 and 0.54 for predicting no change"}}, "known_limit": "Against measurements of liquid metals on crystals with a gap, this method's works of separation did worse than predicting no change. They are those of ideal, clean faces, and can be many times the measured ones, above all on diamond, SiC and nitrides.", "warnings": ["Nothing tests how far the two crystals would react in time, or whether this interface could be grown. Other faces, endings or oxygen contents can give very different values."], "caution": "Some of these results are doubtful; see the notes after them.", "substrate": {"formula": "SnO2", "space_group": "P4_2/mnm", "lattice_lengths_A": [4.752, 4.752, 3.205], "face": "(100)", "cells_in_the_ending": 1, "outer_planes_before_relaxing": "O, Sn at 0.9 Å, O at 1.8 Å, O at 2.4 Å", "on_the_relaxed_bare_face": "each element's outermost atom lies at a depth of 0.0 Å for O and 1.0 Å for Sn", "hse06_gap_eV": 2.85, "r2scan_rvv10_gap_without_spin_orbit_coupling_eV": 1.75, "spin_orbit_coupling_included": true, "bare_ionisation_energy_eV": 9.28, "bare_electron_affinity_eV": 6.43}, "film": {"formula": "ThSe", "space_group": "Fm-3m", "lattice_lengths_A": [5.926, 5.926, 5.926], "face": "(100)", "cells_in_the_ending": 1, "outer_planes_before_relaxing": "ThSe, ThSe at 3.0 Å", "on_the_relaxed_bare_face": "each element's outermost atom lies at a depth of 0.0 Å for Se and 0.6 Å for Th", "note": "The lattice lengths are the unstrained crystal's, and the bare levels the strained film's.", "bare_work_function_eV": 2.66}, "fit": "5 cells of ThSe(100) on 6 of SnO₂(100), with [031] along [010], in 91.4 Å² and 184 atoms; the film is strained by +2.6% and +1.4% in the plane and −0.5% along its normal", "values": {"electron_barrier_eV": -0.76, "hole_barrier_eV": 3.61, "work_of_separation_J_per_m2": 2.97, "shortest_distance_across_A": 2.09, "interface_dipole_eV": -3.01}, "standard_errors": {"electron_barrier_eV": 0.76, "hole_barrier_eV": 0.76, "interface_dipole_eV": 0.76}, "definitions": {"electron_barrier_eV": "The substrate's conduction edge less the Fermi level.", "hole_barrier_eV": "The Fermi level less the substrate's valence edge.", "work_of_separation_J_per_m2": "The energy to part the interface into two relaxed slabs, with the film still strained.", "shortest_distance_across_A": "The shortest distance between an atom of the substrate and one of the film.", "interface_dipole_eV": "How far joining raises the film's levels against the substrate's, from where a common vacuum level puts them.", "standard_errors": "Rough allowances for tied endings, a field in a slab, charge in r²SCAN's bands or a semimetal's gap on the k-mesh. They aren't statistical, and leave out the method's own error."}, "search": ["the learned potential PET-MAD, with D3's dispersion, relaxed 32 placings, and has a work of separation of 3.03 J/m² for this one", "SnO₂ ends, before relaxing and in one cell of its face, in O, Sn at 0.9 Å, O at 1.8 Å, O at 2.4 Å", "ThSe ends, before relaxing and in one cell of its face, in ThSe, ThSe at 3.0 Å"], "other_endings": [], "bonding": "shortest distance across 2.09 Å (Th–O, the film's atom first); contacts within 1.17 times their covalent radii and 0.7 Å of both atoms' shortest: Th–O 10.9 per nm² at 2.09–2.41 Å", "structure": {"cell_A": [[0.0, 9.504, 0.0], [-9.614, 0.0, 0.0], [0.0, 0.0, 44.8]], "symbols": "O Sn O O Sn O O Sn O O Sn O O Sn O O Sn O O Sn O O Sn O O Sn O O Sn O O Sn O O Sn O O Sn O O Sn O O Sn O O Sn O O Sn O O Sn O O Sn O O Sn O O Sn O O Sn O O Sn O O Sn O O Sn O O Sn O O Sn O O Sn O O Sn O O Sn O O Sn O O Sn O O Sn O O Sn O O Sn O O Sn O O Sn O O Sn O O Sn O O Sn O O Sn O O Sn O O Sn O O Sn O O Sn O O Sn O O Sn O O Sn O Th Se Th Se Th Se Th Se Th Se Th Se Th Se Th Se Th Se Th Se Th Se Th Se Th Se Th Se Th Se Th Se Th Se Th Se Th Se Th Se", "substrate_atoms": 144, "positions_from_the_learned_potential_A": [[-6.41, 1.73, 7.0], [-4.81, 2.32, 8.03], [-6.41, 3.43, 8.89], [-4.81, 0.97, 9.55], [-6.41, 0.01, 10.44], [-4.81, 3.82, 11.34], [-6.41, 1.45, 11.89], [-4.81, 2.38, 12.81], [-6.41, 3.3, 13.73], [-4.81, 0.92, 14.26], [-6.41, 0.0, 15.18], [-4.81, 3.83, 16.11], [-6.41, 1.45, 16.64], [-4.81, 2.38, 17.56], [-6.41, 3.3, 18.48], [-4.81, 0.92, 19.01], [-6.41, 0.0, 19.94], [-4.81, 3.83, 20.92], [-6.42, 1.42, 21.47], [-4.78, 2.33, 22.31], [-6.36, 3.24, 23.32], [-4.78, 0.93, 23.85], [-6.35, 9.49, 24.87], [-5.61, 5.29, 26.44], [-6.41, 6.48, 7.0], [-4.81, 7.07, 8.03], [-6.41, 8.18, 8.89], [-4.81, 5.72, 9.55], [-6.41, 4.76, 10.44], [-4.81, 8.57, 11.34], [-6.41, 6.2, 11.89], [-4.81, 7.13, 12.81], [-6.41, 8.05, 13.73], [-4.81, 5.68, 14.26], [-6.41, 4.75, 15.18], [-4.81, 8.58, 16.11], [-6.41, 6.2, 16.64], [-4.81, 7.13, 17.56], [-6.41, 8.05, 18.48], [-4.81, 5.68, 19.01], [-6.41, 4.75, 19.94], [-4.82, 8.64, 20.89], [-6.45, 6.21, 21.43], [-4.84, 7.16, 22.23], [-6.41, 8.03, 23.35], [-4.83, 5.69, 23.69], [-6.4, 4.82, 24.54], [-4.01, 1.24, 27.22], [-3.21, 1.73, 7.0], [-1.6, 2.32, 8.03], [-3.2, 3.43, 8.89], [-1.6, 0.97, 9.55], [-3.21, 0.01, 10.44], [-1.6, 3.82, 11.34], [-3.2, 1.45, 11.89], [-1.6, 2.38, 12.81], [-3.2, 3.3, 13.73], [-1.6, 0.92, 14.26], [-3.2, 0.0, 15.18], [-1.6, 3.83, 16.11], [-3.2, 1.45, 16.64], [-1.6, 2.38, 17.56], [-3.2, 3.3, 18.48], [-1.6, 0.92, 19.01], [-3.2, 0.0, 19.94], [-1.59, 3.85, 20.92], [-3.16, 1.43, 21.45], [-1.58, 2.39, 22.34], [-3.19, 3.28, 23.32], [-1.66, 0.97, 23.93], [-3.25, 9.31, 24.75], [-2.5, 3.88, 27.34], [-3.21, 6.48, 7.0], [-1.6, 7.07, 8.03], [-3.2, 8.18, 8.89], [-1.6, 5.72, 9.55], [-3.21, 4.76, 10.44], [-1.6, 8.57, 11.34], [-3.2, 6.2, 11.89], [-1.6, 7.13, 12.81], [-3.2, 8.05, 13.73], [-1.6, 5.68, 14.26], [-3.2, 4.75, 15.18], [-1.6, 8.58, 16.11], [-3.2, 6.2, 16.64], [-1.6, 7.13, 17.56], [-3.2, 8.05, 18.48], [-1.6, 5.68, 19.01], [-3.2, 4.75, 19.94], [-1.6, 8.6, 20.86], [-3.24, 6.2, 21.36], [-1.6, 7.12, 22.2], [-3.21, 8.0, 23.16], [-1.54, 5.67, 23.61], [-3.13, 4.9, 24.58], [-0.81, 0.66, 26.66], [-0.0, 1.73, 7.0], [-8.01, 2.32, 8.03], [-9.61, 3.43, 8.89], [-8.01, 0.97, 9.55], [-0.0, 0.01, 10.44], [-8.01, 3.82, 11.34], [-9.61, 1.45, 11.89], [-8.01, 2.38, 12.81], [0.0, 3.3, 13.73], [-8.01, 0.92, 14.26], [0.0, 0.0, 15.18], [-8.01, 3.83, 16.11], [0.0, 1.45, 16.64], [-8.01, 2.38, 17.56], [0.0, 3.3, 18.48], [-8.01, 0.92, 19.01], [0.0, 0.0, 19.94], [-8.01, 3.84, 20.93], [-9.61, 1.4, 21.5], [-8.01, 2.36, 22.35], [-9.59, 3.24, 23.37], [-8.0, 0.96, 24.02], [-0.04, 0.05, 24.67], [-7.58, 3.73, 25.81], [-0.0, 6.48, 7.0], [-8.01, 7.07, 8.03], [-9.61, 8.18, 8.89], [-8.01, 5.72, 9.55], [-0.0, 4.76, 10.44], [-8.01, 8.57, 11.34], [-9.61, 6.2, 11.89], [-8.01, 7.13, 12.81], [0.0, 8.05, 13.73], [-8.01, 5.68, 14.26], [0.0, 4.75, 15.18], [-8.01, 8.58, 16.11], [0.0, 6.2, 16.64], [-8.01, 7.13, 17.56], [0.0, 8.05, 18.48], [-8.01, 5.68, 19.01], [0.0, 4.75, 19.94], [-8.01, 8.63, 20.93], [-9.56, 6.24, 21.38], [-8.03, 7.18, 22.34], [-0.06, 8.09, 23.26], [-8.03, 5.76, 23.9], [-0.05, 4.76, 24.82], [-8.89, 8.2, 25.96], [-8.54, 1.33, 37.25], [-1.81, 2.28, 37.8], [-1.82, 2.36, 34.74], [-8.55, 1.41, 34.43], [-8.49, 1.41, 31.58], [-1.65, 2.39, 31.36], [-2.12, 1.89, 27.98], [-8.19, 1.57, 28.63], [-4.69, 3.23, 37.25], [-7.58, 4.18, 37.8], [-7.59, 4.26, 34.74], [-4.71, 3.31, 34.43], [-4.48, 3.13, 31.68], [-7.49, 4.23, 31.57], [-7.49, 4.42, 27.77], [-5.11, 3.4, 28.97], [-6.62, 7.03, 37.25], [-9.5, 7.99, 37.8], [-9.51, 8.06, 34.74], [-6.63, 7.11, 34.43], [-6.59, 7.06, 31.6], [-9.48, 8.1, 31.51], [-9.42, 8.41, 27.96], [-6.62, 7.21, 28.63], [-2.77, 8.93, 37.25], [-5.66, 0.38, 37.8], [-5.67, 0.46, 34.74], [-2.78, 9.01, 34.43], [-2.79, 9.09, 31.5], [-5.69, 0.38, 31.61], [-5.37, 0.39, 28.59], [-2.78, 8.26, 28.64], [-0.85, 5.13, 37.25], [-3.74, 6.08, 37.8], [-3.74, 6.16, 34.74], [-0.86, 5.21, 34.43], [-0.74, 5.24, 31.55], [-3.68, 6.09, 31.54], [-3.74, 5.55, 27.69], [-0.47, 5.56, 28.64]], "relaxed_positions_A": [[-6.41, 1.73, 7.0], [-4.81, 2.32, 8.03], [-6.41, 3.43, 8.89], [-4.81, 0.97, 9.55], [-6.41, 0.01, 10.44], [-4.81, 3.82, 11.34], [-6.41, 1.45, 11.89], [-4.81, 2.38, 12.81], [-6.41, 3.3, 13.73], [-4.81, 0.92, 14.26], [-6.41, 0.0, 15.18], [-4.81, 3.83, 16.11], [-6.41, 1.45, 16.64], [-4.81, 2.38, 17.56], [-6.41, 3.3, 18.48], [-4.81, 0.92, 19.01], [-6.41, 0.0, 19.94], [-4.81, 3.82, 20.91], [-6.41, 1.4, 21.47], [-4.78, 2.31, 22.34], [-6.36, 3.21, 23.36], [-4.77, 0.92, 23.89], [-6.35, 9.48, 24.87], [-5.59, 5.23, 26.45], [-6.41, 6.48, 7.0], [-4.81, 7.07, 8.03], [-6.41, 8.18, 8.89], [-4.81, 5.72, 9.55], [-6.41, 4.76, 10.44], [-4.81, 8.57, 11.34], [-6.41, 6.2, 11.89], [-4.81, 7.13, 12.81], [-6.41, 8.05, 13.73], [-4.81, 5.68, 14.26], [-6.41, 4.75, 15.18], [-4.81, 8.58, 16.11], [-6.41, 6.2, 16.64], [-4.81, 7.13, 17.56], [-6.41, 8.05, 18.48], [-4.81, 5.68, 19.01], [-6.41, 4.75, 19.94], [-4.82, 8.62, 20.86], [-6.45, 6.22, 21.41], [-4.84, 7.17, 22.24], [-6.42, 8.05, 23.33], [-4.88, 5.69, 23.66], [-6.41, 4.79, 24.58], [-3.78, 1.22, 27.19], [-3.21, 1.73, 7.0], [-1.6, 2.32, 8.03], [-3.2, 3.43, 8.89], [-1.6, 0.97, 9.55], [-3.21, 0.01, 10.44], [-1.6, 3.82, 11.34], [-3.2, 1.45, 11.89], [-1.6, 2.38, 12.81], [-3.2, 3.3, 13.73], [-1.6, 0.92, 14.26], [-3.2, 0.0, 15.18], [-1.6, 3.83, 16.11], [-3.2, 1.45, 16.64], [-1.6, 2.38, 17.56], [-3.2, 3.3, 18.48], [-1.6, 0.92, 19.01], [-3.2, 0.0, 19.94], [-1.6, 3.83, 20.9], [-3.17, 1.42, 21.44], [-1.58, 2.38, 22.36], [-3.21, 3.28, 23.32], [-1.66, 0.98, 23.96], [-3.23, 9.31, 24.79], [-2.47, 3.81, 27.12], [-3.21, 6.48, 7.0], [-1.6, 7.07, 8.03], [-3.2, 8.18, 8.89], [-1.6, 5.72, 9.55], [-3.21, 4.76, 10.44], [-1.6, 8.57, 11.34], [-3.2, 6.2, 11.89], [-1.6, 7.13, 12.81], [-3.2, 8.05, 13.73], [-1.6, 5.68, 14.26], [-3.2, 4.75, 15.18], [-1.6, 8.58, 16.11], [-3.2, 6.2, 16.64], [-1.6, 7.13, 17.56], [-3.2, 8.05, 18.48], [-1.6, 5.68, 19.01], [-3.2, 4.75, 19.94], [-1.61, 8.6, 20.84], [-3.24, 6.21, 21.35], [-1.6, 7.13, 22.2], [-3.21, 8.0, 23.18], [-1.54, 5.64, 23.54], [-3.15, 4.94, 24.5], [-0.76, 0.59, 26.77], [-0.0, 1.73, 7.0], [-8.01, 2.32, 8.03], [-9.61, 3.43, 8.89], [-8.01, 0.97, 9.55], [-0.0, 0.01, 10.44], [-8.01, 3.82, 11.34], [-9.61, 1.45, 11.89], [-8.01, 2.38, 12.81], [0.0, 3.3, 13.73], [-8.01, 0.92, 14.26], [0.0, 0.0, 15.18], [-8.01, 3.83, 16.11], [0.0, 1.45, 16.64], [-8.01, 2.38, 17.56], [0.0, 3.3, 18.48], [-8.01, 0.92, 19.01], [0.0, 0.0, 19.94], [-8.01, 3.82, 20.92], [-9.61, 1.39, 21.48], [-8.01, 2.34, 22.37], [-9.58, 3.25, 23.36], [-8.02, 0.93, 24.02], [-0.05, -0.0, 24.73], [-7.67, 3.79, 25.86], [-0.0, 6.48, 7.0], [-8.01, 7.07, 8.03], [-9.61, 8.18, 8.89], [-8.01, 5.72, 9.55], [-0.0, 4.76, 10.44], [-8.01, 8.57, 11.34], [-9.61, 6.2, 11.89], [-8.01, 7.13, 12.81], [0.0, 8.05, 13.73], [-8.01, 5.68, 14.26], [0.0, 4.75, 15.18], [-8.01, 8.58, 16.11], [0.0, 6.2, 16.64], [-8.01, 7.13, 17.56], [0.0, 8.05, 18.48], [-8.01, 5.68, 19.01], [0.0, 4.75, 19.94], [-8.01, 8.61, 20.9], [-9.57, 6.24, 21.36], [-8.03, 7.17, 22.35], [-0.06, 8.08, 23.25], [-8.03, 5.74, 23.89], [-0.05, 4.76, 24.82], [-8.87, 8.09, 26.01], [-8.36, 1.21, 37.2], [-1.64, 2.16, 37.75], [-1.64, 2.24, 34.68], [-8.38, 1.29, 34.38], [-8.37, 1.36, 31.52], [-1.53, 2.39, 31.42], [-1.93, 1.96, 28.08], [-8.08, 1.55, 28.59], [-4.52, 3.11, 37.2], [-7.41, 4.06, 37.75], [-7.41, 4.14, 34.68], [-4.53, 3.19, 34.38], [-4.41, 3.07, 31.62], [-7.37, 4.19, 31.49], [-7.37, 4.4, 27.85], [-4.91, 3.39, 28.91], [-6.44, 6.91, 37.2], [-9.33, 7.87, 37.75], [-9.34, 7.94, 34.68], [-6.45, 6.99, 34.38], [-6.53, 7.08, 31.56], [-9.37, 8.08, 31.43], [-9.38, 8.35, 28.02], [-6.53, 7.22, 28.62], [-2.6, 8.81, 37.2], [-5.48, 0.26, 37.75], [-5.49, 0.34, 34.68], [-2.61, 8.89, 34.38], [-2.62, 9.07, 31.45], [-5.54, 0.34, 31.57], [-5.22, 0.42, 28.49], [-2.73, 8.21, 28.65], [-0.67, 5.01, 37.2], [-3.56, 5.96, 37.75], [-3.57, 6.04, 34.68], [-0.68, 5.09, 34.38], [-0.62, 5.25, 31.55], [-3.6, 6.08, 31.56], [-3.6, 5.54, 27.54], [-0.42, 5.41, 28.64]], "largest_force_eV_per_A": 0.064}, "notes_on_the_results": {"warnings": ["The Fermi level has reached r²SCAN's own conduction band, whose carriers hold it back, so the barriers are less sure. The edges are read just behind the relaxed atoms.", "A negative barrier's size isn't reliable, since the edges were corrected after the charge had settled, and the k-mesh misses the band's extremum. It means that there is little or no barrier, and that the other is about the gap.", "The joined cell has rearranged, moving an atom of O in SnO₂ by 2.9 Å, and another search could end elsewhere.", "The crystals have begun to react or mix, and the values include that. These atoms have lost at least half of their shortest bonds to their own crystal, and are bonded to the other: 5 O of SnO₂ (from Sn to Th)."]}, "run_times": ["structure search with the learned potential PET-MAD and D3 (184 atoms): 455 s on 16 vCPUs (AMD EPYC).", "r²SCAN+rVV10 potentials and edges of a bulk crystal in our DFT code (6 atoms): 6 s on 16 vCPUs (Intel Xeon).", "HSE06 band edges of a bulk crystal in our DFT code (6 atoms): 5 s on 16 vCPUs (AMD EPYC).", "r²SCAN+rVV10 relaxation of a slab in our DFT code, 3 runs (40 to 184 atoms): 73 to 944 s each on 16 vCPUs (AMD EPYC, Intel Xeon).", "r²SCAN+rVV10 single point of a slab in our DFT code (184 atoms): 192 s on 60 vCPUs (AMD EPYC).", "r²SCAN+rVV10 single point of a slab in our DFT code, 2 runs (40 to 144 atoms): 77 to 161 s each on 16 vCPUs (AMD EPYC, Intel Xeon)."]}